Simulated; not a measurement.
{"property": "local vibrational modes of a defect", "host": "orthorhombic Si₂N₂O", "formula": "Si2N2O", "defect": "F on a site of O paired with F on a site of O", "symbol": "F_O–F_O", "charge": "0", "space_group_of_the_host": "Cmc2_1", "series": ["Local modes of F on a site of O paired with another defect, in orthorhombic Si₂N₂O", "Local modes of F_O–F_O in orthorhombic Si₂N₂O, by charge", "Local modes of F_O–F_O(0) across hosts"], "method": "Every value is calculated by DFT, and not measured, in the plane-wave PAW program VASP 6.6.1, and is in the meta-GGA r²SCAN unless it's under another method's name. The cell has 80 sites, on the lattice of r²SCAN in our DFT code, with one mean-value k-point, a cutoff of 500 eV and the PAW files F_GW_new, N_GW_new, O_GW_new and Si. Each run began with a rough one in PBEsol. The form and spin that it starts from were the lowest at this charge in HSE06, in a search of many sites, shapes and spins in our DFT code, on an earlier build, in which this charge is stable for some Fermi levels. That leaves out states whose carrier spreads into the host's bands. Such a search misses a lower form in about 4% of cases. r²SCAN relaxed that start, and moved each light atom (F#2 and F#1) by ±0.02 Å along three axes. The other force constants began as the perfect supercell's in r²SCAN, with guessed springs for new bonds. Those that a local mode needs were then calculated, by further moves along it, until at least 95% of it lay along calculated moves. That analysis is by our own code. To compare methods, the screened hybrid HSE06 and the GGAs PBEsol and RPBE were each set to relax the defect in that cell, and to move one light atom there along its stiffest axis. All keep that one lattice. Each method's own would change its values. There is no dispersion term, spin–orbit coupling, temperature or zero-point expansion of the lattice.", "lab_check": "For modes of heavier atoms, r²SCAN passed a check against 45 measured lines in semiconductors, with none in an oxide. It found no mode for one. Its harmonic values of the rest were 2.0% off on average and 9% at worst, and its changes between defects in one host were 8% off, with the right sign in 269 of the 270 that were over 3%. HSE06 was about 2% off, and PBEsol and RPBE 3 to 4% too low. Over both H and heavier atoms, 45 isotope shifts were 4.6% off. Most of the measured lines were read in abstracts, reviews and tables, and no mode in a gap of the host's bands was among them.", "known_error": "In 95 defects in oxides, nitrides and other crystals with wide gaps, a cell of about twice this size changed local modes by 0.5% on average and 2.6% at most, but for one that relaxed otherwise. A 2×2×2 k-mesh changed those of about 120 defects by 0.2% on average and 3% at most. Harder PAW files at 950 eV changed 115 defects' modes by 0.5% on average and 7% at most. Moving every atom changed three defects' by at most 0.2%. A mode near a band's edge can count as local in one cell and not in another, and one can be missed if it's weakly localised, above all in a gap, or if it lies mostly on a displaced neighbour. Under 1,000 cm⁻¹ HSE06's values, which come from its forces, are now and then rough. ", "definitions": "A local mode here lies outside the perfect crystal's phonon bands (over 1% above their top, or in a gap and 2.5% clear of them), and has at least 30% of its kinetic energy on the light atoms and their neighbours. The defect's other atoms may have modes of their own, which are given apart, and only where they were calculated and lie over 2% above the bands. The point group is that of the atoms within about 3 Å of the defect, to 0.05 Å. Modes that it makes degenerate are given as one, at their mean, since the cell's shape and its k-points can split them, and can lower the point group too. Wavenumbers are harmonic unless they're called anharmonic, and are for each element's commonest isotope. Whether a mode shows in infrared absorption or Raman scattering isn't calculated. A light atom's force constants and own wavenumbers are with every other atom held, along its three principal axes, and aren't lines of a spectrum. Its quartiles are those of the wavenumbers among which its kinetic energy along that axis is shared once all atoms move. Inside the host's bands these are rough, since they rest mostly on the perfect crystal's force constants, and are no sharp lines. A small v is a vacancy.", "structure_in_r²SCAN": {"shape": "One F lies between the sites, with 1 Si at 1.75 Å. One F lies on a 2-fold site of O, with 2 Si at 1.76 to 1.82 Å. A 2-fold site of O is empty, 1.58 Å from the F and 3.34 Å from the F. Those two atoms are 4.86 Å apart. Of the host's other atoms, these have drawn together: Si–Si from 3.14 to 2.47 Å.", "point_group": "C1", "atoms_Å": {"F#1": "0.000 0.000 0.000", "F#2": "0.293 -3.628 3.225", "Si#3": "-0.856 -1.450 0.460", "Si#4": "2.006 -3.302 2.953", "Si#5": "-1.465 -3.280 2.902"}, "largest_force_left_eV/Å": 0.008}, "electrons_in_r²SCAN": {"net_spin_μB": 0, "least_gap_within_one_spin_at_the_k_point_eV": 4.61, "energies_of_other_net_spins_above_it_unrelaxed_eV": {"2 μB": 3.91}}, "top_of_the_host's_phonon_bands_in_r²SCAN": "1209 cm⁻¹, from the force constants of a perfect cell of 160 sites. Those lack the long-range field of the longest longitudinal optical waves, which may lie higher, or in a gap. Without that field a gap among the optical bands can also close, and a mode in it then isn't listed.", "local_modes": "In r²SCAN none was found about F#2 and F#1, whose motion is shared among the host's own modes, or only weakly localised.", "light_atoms_in_r²SCAN": [{"atom": "F#2", "neighbours_Å": {"Si#4": 1.764, "Si#5": 1.821}, "angle_between_them_°": 151, "principal_axes": [{"axis": "-1.00 -0.04 0.03", "force_constant_eV/Å²": 15.0, "own_wavenumber_cm⁻¹": 463, "quartiles_cm⁻¹": [410, 460, 490]}, {"axis": "-0.05 0.82 -0.56", "force_constant_eV/Å²": 5.31, "own_wavenumber_cm⁻¹": 276, "quartiles_cm⁻¹": [170, 260, 300]}, {"axis": "0.00 0.56 0.83", "force_constant_eV/Å²": 3.89, "own_wavenumber_cm⁻¹": 236, "quartiles_cm⁻¹": [180, 210, 250]}]}, {"atom": "F#1", "neighbours_Å": {"Si#3": 1.745}, "principal_axes": [{"axis": "-0.35 -0.87 0.34", "force_constant_eV/Å²": 16.3, "own_wavenumber_cm⁻¹": 483, "quartiles_cm⁻¹": [340, 490, 550]}, {"axis": "-0.94 0.32 -0.14", "force_constant_eV/Å²": 5.41, "own_wavenumber_cm⁻¹": 278, "quartiles_cm⁻¹": [200, 230, 280]}, {"axis": "-0.01 0.37 0.93", "force_constant_eV/Å²": 3.04, "own_wavenumber_cm⁻¹": 209, "quartiles_cm⁻¹": [130, 150, 230]}]}], "own_wavenumber_of_F#1_along_its_stiffest_axis": {"by_method_cm⁻¹": {"r²SCAN": 483, "HSE06": 489, "PBEsol": 459, "RPBE": 458}, "methods'_range_as_%_of_their_mean": 6.5}, "bonds_by_method_Å": {"mean from F#2 to Si#4 and Si#5": {"r²SCAN": 1.793, "HSE06": 1.791, "PBEsol": 1.796, "RPBE": 1.811}, "F#1–Si#3": {"r²SCAN": 1.745, "HSE06": 1.738, "PBEsol": 1.773, "RPBE": 1.783}}, "host_crystal": {"primitive_cell_Å": ["0.0000 0.0000 4.8559", "4.4423 2.7505 0.0000", "-4.4423 2.7505 0.0000"], "supercell_matrices": {"80 sites": [[0, 2, 0], [1, -1, -2], [-2, 1, 0]]}}, "run_times": ["r²SCAN relaxation, force constants and local modes, in VASP, in the small cell (80 atoms): 1,371 s on 16 vCPUs (AMD EPYC).", "HSE06 relaxation and displacements, in VASP, in the small cell (80 atoms): 1,143 s on 32 vCPUs (AMD EPYC).", "PBEsol relaxation and displacements, in VASP, in the small cell (80 atoms): 300 s on 16 vCPUs (Intel Xeon).", "RPBE relaxation and displacements, in VASP, in the small cell (80 atoms): 415 s on 16 vCPUs (AMD EPYC).", "r²SCAN single point at another spin, in VASP, in the small cell (80 atoms): 123 s on 16 vCPUs (AMD EPYC)."]}